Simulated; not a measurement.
{"formula": "Ba3Au5", "space_group": "Cmcm", "property": "plasma frequency and Fermi velocity", "method": {"name": "r²SCAN", "program": "The DFT code and BoltzTraP2 26.3.1", "known_error": "In our tests on 28 metals, its plasma frequencies missed the measured ones by 13% in the median and were mostly too high, most of all in the magnets Fe and FeSn, at 1.7 and 2.6 times the measured."}, "notes": ["BoltzTraP2 interpolated the bands from 574 irreducible k-points. The sums over the Fermi surface are at 300 K, without spin–orbit coupling. The plasma frequency is Drude's, unscreened. All electrons are taken to have one mean free path λ, which isn't calculated. Correlations that make electrons heavier are left out."], "values": {"plasma_frequency_eV": 2.46, "rms_fermi_velocity_1e5_m_per_s": 4.33, "resistivity_times_mean_free_path_1e-16_ohm_m2": 37.9, "lowest_plasma_frequency_eV": 2.25, "highest_plasma_frequency_eV": 2.8, "resistivity_times_mean_free_path_along_best_axis_1e-16_ohm_m2": 31.6, "resistivity_times_mean_free_path_along_worst_axis_1e-16_ohm_m2": 43.0}, "structure": {"cell": {"a": 4.75, "b": 11.856, "c": 17.056}, "sites": [["Ba", "4c", 0, 0.1099, 0.25], ["Ba", "8f", 0, 0.3803, 0.0906], ["Au", "4c", 0, 0.8254, 0.25], ["Au", "8f", 0, 0.0924, 0.0507], ["Au", "8f", 0, 0.3227, 0.6173]], "relaxed_in": "r²SCAN", "starting_structure": "a guess, made by putting other elements into another crystal's structure, and relaxing or resizing it with learned potentials"}, "ground_state": {"method": "r²SCAN", "program": "dft", "energy_above_hull_meV_per_atom": 0, "magnetic_order": "none"}, "notes_on_the_results": {"notes": ["The plasma frequency is 2.80 eV along c, 2.30 along b and 2.25 along a, with a root mean square of 2.46. On their own k-mesh, these sums have 0.37 states per eV and atom at the Fermi level.", "The resistivity times λ is 31.6 × 10⁻¹⁶ Ω m² along c, 41.1 along b and 43.0 along a, with a harmonic mean of 37.9."]}, "run_times": {"this_property": ["r²SCAN single point with band energies, 7 runs (16 atoms, 120 k-points): from 14 s (bands at 42 k-points) to 81 s (bands at 320 k-points) on 16 vCPUs, summing to 5.5 min.", "BoltzTraP2, band interpolation and Boltzmann transport, 4 runs (16 atoms, 8 bands): from 2 s (42 irreducible k-points) to 4 s (574 irreducible k-points) on 4 vCPUs (Intel Xeon), summing to 13 s.", "Together these used 88 vCPU-minutes."]}}